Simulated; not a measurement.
{"step": "CCHCHCHCC* + O* → CCCHCHCC* + OH*", "face": "Mo(321)", "method": "r²SCAN+rVV10 single points in two plane-wave PAW programs, our DFT code and VASP 6.6.1 (at 600 eV, mostly on its GW or hard potentials, with real-space projectors and from a rough start in RPBE), on a saddle and the minima on its two sides, as rev-vdW-DF2 made them from a learned potential's path. They share the slab of 66 atoms, the k-mesh and the smearing. Both values are without spin, so that they can be compared. rev-vdW-DF2 found no moment at the saddle, though r²SCAN may have a lower, magnetic state. The minima needn't be the lowest states of the reactants and products, and a star marks what is adsorbed. This tests the programs, and says nothing of the functional's own error.", "bonded": {"before": "C to 4 Mo; C to 3 Mo (×2); C to 1 Mo (×3); O to 3 Mo", "top": "C to 4 Mo; C to 3 Mo (×3); C to 1 Mo (×2); H to 1 Mo; O to 3 Mo", "after": "C to 4 Mo; C to 3 Mo (×3); C to 1 Mo (×2); O to 3 Mo"}, "top_above_the_minimum_before_it_eV": {"our DFT code": 1.301, "VASP": 1.296, "difference": "0.005 eV, 0.4% of their mean size"}, "top_above_the_minimum_after_it_eV": {"our DFT code": 0.376, "VASP": 0.37, "difference": "0.006 eV, 1.6% of their mean size"}, "run_times": ["r²SCAN+rVV10 single point on a slab in our DFT code, with a search for lower electronic states, 3 runs (76 atoms): 266 to 520 s each on 16 vCPUs (AMD EPYC, Intel Xeon)."]}